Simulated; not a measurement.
{"property": "cleavage with guests", "host": "Al", "host_structure": "fcc", "plane": "(1 1 1)", "guest": "N between sites", "coverage": "3.63 per nm², which is 1 in 4 of the plane's own cells", "series": ["The cleavage of fcc Al on (1 1 1), with guests between sites, 1 in 4 cells", "The cleavage of fcc Al on (1 1 1), with N between sites"], "definition": "The guests lie in an ordered sheet at the cut. The work of separation is the energy to part the crystal at a cut, per unit area, and so is the sum of the two new faces' energies. The rigid one moves the two sides apart with no atom relaxed, and the traction is its slope with the opening. The relaxed work's change for each guest is the guest's energy on the new face less that in the crystal, which is the segregation energy in Rice and Wang's theory of embrittlement. A negative one weakens the crystal. The number of guests is fixed, as in a fast fracture, and every cell is neutral. The relaxed work takes them from their lowest form in the crystal to their lowest on a face, and the rigid one parts the crystal as it has relaxed around them. The rigid values are those of one cut. The cut one layer further along, or one that leaves the guests on the other half, can be weaker. Other defects of the same atoms in the crystal, such as a guest on a host atom's site, with that atom pushed out, weren't searched, and may be lower. The z axis is the plane's normal, so a slab's upper face is (1 1 1).", "method": "r²SCAN in VASP 6.6.1 (a patched build), on 28 sites that are 16.1 Å thick, in a cell of 5.64 × 5.64 Å at 60°, with about 12.5 Å of vacuum once they're apart. The learned potential PET-MAD ranked the plane's cuts, of which r²SCAN's lowest was taken, and searched the clean faces for a reconstruction in this cell. It then relaxed the guest from a grid over the faces and from just under them, and from the crystal's empty spheres near the cut, in 139 relaxations. r²SCAN relaxed the lowest forms, and every value and structure here is DFT's. In the crystal the plane's lattice and the cell's lean were held, and its height relaxed on the coarser mesh, so the traction at no opening isn't quite zero. Moments were tried with the guest in the crystal and on a face. Proposed forms in which a layer peels off, or a whole dense plane of a clean face slides onto other sites, were left out, since in a metastable crystal they begin another phase. The slab's middle, with 4 of its atoms, was held as in the crystal. The rest was relaxed on 48 k-points, and the energy is on 121 k-points, with Methfessel–Paxton smearing of 0.4 eV and, where its faces differ, a dipole correction. A relaxation had that only if the slab has a gap and its two vacuum levels differ by over 1 eV. The closed cell has the same points in the plane, and its cut was opened by lengthening its third vector, with fewer points along that as it opens, which can move the curve's tail by up to 3% of the work. All values are from plane waves to 600 eV and the PAW datasets Al and N_GW_new. Stresses were corrected for the basis's Pulay stress. The clean cells were run without spin. PBEsol, RPBE and r²SCAN+rVV10 repeated the key energies, and the traction at r²SCAN's peak, as single points on its structures, strained to their own lattices, but for r²SCAN+rVV10, which is on r²SCAN's. The other functionals had the starting moments of r²SCAN's magnetic states, and tried no others. Bader's charges are from critic2. Neighbours are listed out to 3.44 Å, or to 1.22 times the nearest one's distance if that is more, and gaps are those on the k-mesh. There is no spin–orbit coupling, zero-point motion or temperature.", "known_errors": "Values of this sort haven't been checked against measurements. In a few tests, a finer k-mesh, a thicker slab or single points in a second code, our DFT code, moved a guest's change in the relaxed work by about 0.01 eV, or under 1% of its cell's work. A harder search of 9 random cases moved none by over 0.01 eV. Those forms are included, but a face, or a guest on a site, may have a lower one too. The changes in the rigid work and the traction depend far more on the guest's form, and on how it lies to the cut: with N in AlN, two equally low forms give the first as 0.0 and −1.0 eV. ", "change_in_the_relaxed_work_eV_per_guest": {"r2SCAN": -0.48, "PBEsol": -0.33, "RPBE": -0.45, "r2SCAN+rVV10": -0.44}, "agreement_on_that_change": "The methods agree on the sign. They span 0.15 eV, or 35% of their mean size.", "change_in_the_relaxed_work_percent": {"r2SCAN": -14.8, "PBEsol": -9.6, "RPBE": -16.5, "r2SCAN+rVV10": -11.7}, "change_in_the_rigid_work_eV_per_guest": {"r2SCAN": -0.32, "PBEsol": -0.2, "RPBE": -0.3, "r2SCAN+rVV10": -0.28}, "change_in_the_peak_traction_percent": {"r2SCAN": 5.5, "PBEsol": 17.2, "RPBE": 13.1, "r2SCAN+rVV10": 6.2}, "agreement_on_the_traction's_change": "The methods agree on the sign. They span 11.7 percentage points, or 111% of their mean size.", "relaxed_work_of_separation_J_per_m2": {"with_guests": {"r2SCAN": 1.61, "PBEsol": 1.766, "RPBE": 1.264, "r2SCAN+rVV10": 1.946}, "clean": {"r2SCAN": 1.89, "PBEsol": 1.954, "RPBE": 1.514, "r2SCAN+rVV10": 2.2}}, "peak_traction_GPa": {"with_guests": {"r2SCAN": 14.4, "PBEsol": 14.2, "RPBE": 12.2, "r2SCAN+rVV10": 14.9}, "clean": {"r2SCAN": 13.6, "PBEsol": 12.1, "RPBE": 10.8, "r2SCAN+rVV10": 14.0}}, "cut": {"bonds_broken_in_the_cell": "12 Al–Al of 2.82 Å", "outermost_atoms": "4 Al on both faces", "gap_between_its_atomic_planes_ang": 2.3}, "perfect_crystal_r2SCAN": {"space_group": "Fm-3m (225)", "conventional_cell_to_which_the_indices_refer": {"a_ang": 3.988}, "atoms": [{"element": "Al", "neighbours_ang": "12 Al at 2.820", "bader_charge_e": 0.0}]}, "guest_in_the_crystal_r2SCAN": {"distance_from_the_cut's_middle_ang": 0.55, "neighbours_ang": "4 Al at 1.852, 3 Al at 3.332, 6 Al at 3.347", "bader_charge_e": -2.47, "expansion_along_the_normal_on_the_coarser_mesh_ang": 0.24, "that_on_the_finer_mesh_estimated_from_its_remaining_stress_ang": 0.29, "starts_on_the_coarser_mesh": [{"start": "one of the search's", "ended": "as the one given"}, {"start": "a shake of the best", "energy_eV": 0.0}], "structure": {"cell_ang": [[5.64, 0.0, 0.0], [2.82, 4.884, 0.0], [-2.82, -1.628, 16.354]], "atoms_ang": ["Al 1.426 0.799 1.247", "Al 2.829 1.609 3.574", "Al 4.246 2.427 5.866", "Al 5.654 3.240 8.175", "Al 7.066 4.055 10.465", "Al 8.469 4.865 12.776", "Al 9.886 5.683 15.036", "Al 2.762 3.283 1.239", "Al 4.246 4.062 3.574", "Al 5.657 4.868 5.871", "Al 7.066 5.685 8.175", "Al 8.476 6.497 10.473", "Al 9.886 7.319 12.776", "Al 11.300 8.123 15.091", "Al 4.246 0.713 1.239", "Al 5.662 1.609 3.574", "Al 7.066 2.428 5.871", "Al 8.477 3.240 8.175", "Al 9.886 4.055 10.473", "Al 11.303 4.865 12.776", "Al 12.706 5.688 15.091", "Al 5.729 3.283 1.239", "Al 7.066 4.055 3.585", "Al 8.474 4.868 5.871", "Al 9.886 5.683 8.168", "Al 11.295 6.497 10.473", "Al 12.706 7.311 12.773", "Al 14.112 8.123 15.091", "N 1.426 -2.458 0.540"]}}, "guest_on_a_face_r2SCAN": {"face": "upper", "height_over_the_host's_outermost_atom_ang": 0.72, "neighbours_ang": "3 Al at 1.826, 3 Al at 3.414", "bader_charge_e": -2.3, "work_function_eV": {"upper_face": 4.65, "lower_face": 4.06}, "starts_on_the_coarser_mesh": [{"start": "one of the search's", "ended": "as the one given"}, {"start": "one of the search's", "energy_eV": 0.19, "face": "upper", "height_over_the_host's_outermost_atom_ang": 0.62, "neighbours_ang": "3 Al at 1.827, 1 Al at 3.080, 3 Al at 3.358"}, {"start": "one of the search's", "energy_eV": 0.31, "face": "upper", "height_over_the_host's_outermost_atom_ang": -1.88, "neighbours_ang": "3 Al at 1.861, 1 Al at 1.876, 6 Al at 3.300, 3 Al at 3.352"}, {"start": "a shake of the best", "energy_eV": 0.0}], "structure": {"cell_ang": [[5.64, 0.0, 0.0], [2.82, 4.884, 0.0], [0.0, 0.0, 26.3]], "atoms_ang": ["Al 1.404 0.812 6.216", "Al 2.816 1.628 8.541", "Al 4.227 2.442 10.846", "Al 5.637 3.256 13.158", "Al 7.048 4.071 15.487", "Al 8.457 4.884 17.786", "Al 9.825 5.674 20.220", "Al 2.816 3.259 6.216", "Al 4.229 4.068 8.532", "Al 5.637 4.884 10.846", "Al 7.047 5.698 13.158", "Al 8.457 6.510 15.487", "Al 9.880 7.318 17.743", "Al 11.277 8.189 20.220", "Al 4.229 0.812 6.216", "Al 5.637 1.631 8.532", "Al 7.046 2.442 10.846", "Al 8.457 3.256 13.158", "Al 9.865 4.071 15.487", "Al 11.277 4.900 17.743", "Al 12.728 5.674 20.220", "Al 5.637 3.256 6.203", "Al 7.044 4.068 8.532", "Al 8.457 4.884 10.837", "Al 9.867 5.698 13.158", "Al 11.277 6.512 15.430", "Al 12.673 7.318 17.743", "Al 14.097 8.140 19.917", "N 2.816 1.628 20.943"]}}, "clean_slab_r2SCAN": {"work_function_eV": 4.08, "largest_move_from_the_crystal's_sites_ang": 0.04}, "rigid_opening_with_guests_r2SCAN": {"columns": ["opening_ang", "energy_J_per_m2", "traction_GPa"], "rows": ["0 | 0.0 | -0.79", "0.25 | 0.199 | 13.1", "0.38 | 0.381 | 14.4", "0.45 | 0.481 | 14.2", "0.65 | 0.748 | 12.2", "0.9 | 1.014 | 9.09", "1.4 | 1.338 | 4.52", "2.2 | 1.569 | 1.76", "apart | 1.706 | –"]}, "rigid_opening_clean_r2SCAN": {"columns": ["opening_ang", "energy_J_per_m2", "traction_GPa"], "rows": ["0 | 0.0 | 0.33", "0.25 | 0.172 | 11.3", "0.45 | 0.427 | 13.6", "0.65 | 0.695 | 12.9", "0.9 | 0.986 | 10.3", "1.4 | 1.387 | 5.84", "2.2 | 1.692 | 2.41", "apart | 1.893 | –"]}, "run_times": ["r²SCAN relaxation of the crystal, in VASP (1 atoms): 97 s on 16 vCPUs (AMD EPYC).", "a search of cuts and their faces on the learned potential PET-MAD (7 atoms): 77 s on 16 vCPUs (AMD EPYC).", "r²SCAN relaxation of a slab, in VASP (7 atoms): 46 s on 16 vCPUs (AMD EPYC).", "r²SCAN relaxation of a slab, from a shake, in VASP (7 atoms): 198 s on 16 vCPUs (AMD EPYC).", "a search of faces in a wider cell on the learned potential PET-MAD (28 atoms): 206 s on 16 vCPUs (AMD EPYC).", "r²SCAN relaxation of a slab, in VASP, 4 runs (28 to 29 atoms): 111 to 1,009 s each on 32 vCPUs (AMD EPYC, Intel Xeon).", "r²SCAN relaxation of a slab, from a shake, in VASP, 2 runs (28 to 29 atoms): 769 to 1,202 s each on 32 vCPUs (AMD EPYC).", "a search of a guest's sites on the learned potential PET-MAD (28 atoms): 40 s on 16 vCPUs (AMD EPYC).", "r²SCAN single point of the closed cell, in VASP, 3 runs (28 to 29 atoms): 97 to 534 s each on 32 vCPUs (AMD EPYC, Intel Xeon).", "r²SCAN single point of a slab, in VASP, 5 runs (28 to 29 atoms): 157 to 674 s each on 32 vCPUs (AMD EPYC, Intel Xeon).", "r²SCAN single point of a partly opened cut, in VASP, 13 runs (28 to 29 atoms): 197 to 480 s each on 32 vCPUs (AMD EPYC, Intel Xeon).", "PBEsol relaxation of the crystal, in VASP (1 atoms): 20 s on 16 vCPUs (AMD EPYC).", "PBEsol single point of the closed cell, in VASP, 2 runs (28 to 29 atoms): 140 to 165 s each on 32 vCPUs (AMD EPYC).", "PBEsol single point of a slab, in VASP, 4 runs (28 to 29 atoms): 73 to 131 s each on 32 vCPUs (AMD EPYC, Intel Xeon).", "PBEsol single point of a partly opened cut, in VASP, 2 runs (28 to 29 atoms): 100 to 174 s each on 32 vCPUs (AMD EPYC).", "RPBE relaxation of the crystal, in VASP (1 atoms): 23 s on 16 vCPUs (AMD EPYC).", "RPBE single point of the closed cell, in VASP, 2 runs (28 to 29 atoms): 101 to 128 s each on 32 vCPUs (AMD EPYC).", "RPBE single point of a slab, in VASP, 4 runs (28 to 29 atoms): 60 to 146 s each on 32 vCPUs (AMD EPYC, Intel Xeon).", "RPBE single point of a partly opened cut, in VASP, 2 runs (28 to 29 atoms): 137 to 238 s each on 32 vCPUs (AMD EPYC, Intel Xeon).", "r²SCAN+rVV10 single point of the closed cell, in VASP, 2 runs (28 to 29 atoms): 144 to 590 s each on 32 vCPUs (Intel Xeon).", "r²SCAN+rVV10 single point of a slab, in VASP, 4 runs (28 to 29 atoms): 183 to 280 s each on 32 vCPUs (AMD EPYC).", "r²SCAN+rVV10 single point of a partly opened cut, in VASP, 2 runs (28 to 29 atoms): 333 to 382 s each on 32 vCPUs (AMD EPYC, Intel Xeon).", "a search of a guest's sites under the faces on the learned potential PET-MAD (28 atoms): 29 s on 16 vCPUs (Intel Xeon).", "r²SCAN trial of moments, in VASP, 2 runs (29 atoms): 307 to 461 s each on 32 vCPUs (AMD EPYC, Intel Xeon).", "a search of a guest's sites in the crystal on the learned potential PET-MAD (28 atoms): 129 s on 16 vCPUs (AMD EPYC).", "r²SCAN relaxation of the crystal with its guest, in VASP (29 atoms): 510 s on 32 vCPUs (AMD EPYC).", "r²SCAN relaxation of the crystal with its guest, from a shake, in VASP (29 atoms): 2,319 s on 32 vCPUs (AMD EPYC)."]}